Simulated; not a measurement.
{"film": "amorphous In–Zn oxide (In:Zn = 2:1)", "defect": "one F in place of an O", "series": "F atoms in place of O in amorphous In–Zn oxide (In:Zn = 2:1), from site to site", "method": "Plane-wave PAW DFT in our DFT code, at the one k-point (¼, ¼, ¼) and at the film's own fixed lattice. r²SCAN found the structures, with the middle of a smooth cutoff at 330 eV in the searches and then at 540 eV. HSE06, DD-PBE0 and HISS are single points at those structures, at 510 eV. DD-PBE0 has 1/ε∞ = 0.246 of exact exchange, by the film's calculated ε∞, and HISS is a double range-separated hybrid. An even number of electrons was relaxed without spin, and then tested for a lower magnetic state in r²SCAN, but not in the hybrids. \"HSE06, relaxed\" is no single point, but has each structure converged again in HSE06. At each charge DFT relaxed starting structures about the site. Where a first round of those gave a form of the wanted sort, with an even number of electrons, a learned potential proposed more. The lowest form of that sort was taken, which needn't be the lowest in the cell. Where hops were searched, it then settled, step by step, into any lower minimum that it reaches with its charge kept, either over less than 0.2 eV or, if that minimum is no hop away, by a way no higher than its lowest hop. The film wasn't annealed about it. At +1 it's the ion F⁻ at the chosen O's site, or within 2.5 Å of it. At −1, r²SCAN searched for a form that traps two further electrons on metals, of which one lies within 4.2 Å of that site or of the ion. Where there is none, or the level (+1/−1) lies over the conduction edge, it's a shallow donor as far as this search shows, and any such trap is at most metastable. Its starts had the ion at or beside its site, so that form and level are for an ion that has had no time to diffuse away. Parting into a neutral vacancy and a distant ion is often lower, and is estimated apart, where both were calculated. That adds the vacancy's formation energy to that of the added ion that is its cell's lowest in r²SCAN, with no interaction or barrier. Charge 0 wasn't searched, since all three traps of one electron that we tested gave it to the band in a larger cell. A hop moves the defect by over 1.5 Å, or changes which anions are bonded to each other. It keeps its charge all the way, and in r²SCAN has a barrier back of at least 0.15 eV. Ways on which the charge leaves for a band weren't aimed at, and don't count. A move of under 2.5 Å counts only if the ion both loses a metal and gains one. Changing places with an O was hardly searched. A hop may only cross the void that it's in, and leaving that can take several times as much, so the lowest doesn't show how mobile it is. Its hops were aimed at places between the film's atoms. Most leave its own site vacant, though an O may move in. Those by way of a second vacancy, which may be far lower, weren't searched. A hop's barrier is r²SCAN's highest saddle over the start, with no zero-point energy or correction for images. Where it has several, those within 0.1 eV of that one were tested too, and some lower ones, as where its prefactor is large. Its rate adds the waiting time over any of them that lengthens the wait by a quarter or more in some method. An untested one may still be the slowest. A rate is along that one way, and counts no time in any minimum but the start. A hop's end may fall further. A single hop may be undone, so these aren't the activation energies of diffusion. Climbing-image nudged elastic bands (NEBs) ran towards the likeliest neighbouring minima. A saddle was sought at each hump, and any that converged was relaxed down both sides, until saddles, or NEBs with no hump, joined the two ends, or a few rounds had run. The lowest hops found are given, with each sort of end in turn. Rates are from harmonic transition-state theory with quantum modes and no thermal expansion, times Skodje and Truhlar's tunnelling factor for a parabolic barrier. A prefactor is one saddle's rate divided by exp(−barrier/kT), so it includes the zero-point energy, which the barrier leaves out. Every method's rate has r²SCAN's prefactor, in which any other mode within 15 cm⁻¹ of zero counts as 15. The modes are the whole cell's, at the lower cutoff. Structures and charges are r²SCAN's. A way that was still unjoined after a few rounds of NEBs was dropped, unless those put it under every joined hop, in which case more were run. In, Ga and Zn count as bonded to O, F or N within 2.65, 2.35 and 2.5 Å, and to Cl within 0.35 more. Two anions are bonded within 2.1 Å, or 2.3 with Cl. A metal's count of O leaves out an added O₂. Its bond to O is broken or made if it passes that length by 0.15 Å on both sides.", "film's_making": "The film is modelled by 8 cubic, periodic and stoichiometric cells of 168 atoms, with no surface and no hydrogen of their own. A learned potential cooled each from a melt, at 30 K/ps from 1,900 to 700 K, at no pressure. Most compositions were cooled more slowly, but those like this one then tend to crystallise. r²SCAN relaxed the cells to zero pressure, though a cube keeps a shear stress of about 1 GPa, and aged them: it put a vacancy (neutral, and +2) or a proton at each O, or a hydride beside each metal atom, relaxed, undid that and relaxed again, and kept any form that was over 0.04 eV lower with no O–O or metal–metal bond. A wider search can still find lower ones. A sputtered or ALD film isn't made so, and its structure may differ.", "known_errors": "At 14 sites of seven such defects in two compositions, r²SCAN's search was repeated with about twice the starts and paths. Two, of F and Cl in an O's place, found lower starts and hadn't ended. Of the others' 14 lowest barriers, eight stayed within 0.05 eV, and six fell, by 3 to 23%, so a lower hop is often missed. Converged again in cells four times as large, in r²SCAN at the lower cutoff, 13 barriers moved by 0.06 eV (root mean square; 4% of their mean), and one of them by about 20%. Another, which moves 26 atoms, didn't converge there. At the same structures, 94 r²SCAN barriers, none of them O₂'s, differed in VASP by 0.05 eV (root mean square; 4% of their mean), and the oxide ion's by 9%. Against the RPA at the same structures, 131 barriers of F, Cl, N₂ and the oxide ion differed by 8% in r²SCAN, 4% in HSE06, 5% in DD-PBE0 and 14% in HISS (root mean squares, over their mean of 1.3 eV). These defects' prefactors weren't tested, and nor was the harmonic approximation.", "lab_check": "We know of no measured barrier or rate that is surely this defect's, so these values are unchecked.", "cell": {"atoms": "In48 Zn24 O96", "side_Å": 13.08, "film's_density_g/cm³": 6.48}, "site": "cell 8, site 105 (In4), an O that was chosen at random, apart from its cell's others", "charges": [{"charge": "+1", "start": {"it_is": "a fluoride ion", "its_anions": [{"atom": "F", "its_metals_(and_how_many_O_each_has)": "In at 2.09 Å (5 O), In at 2.18 Å (5 O), In at 2.41 Å (5 O)", "Bader_charge_e": -0.81}]}, "search": "18 relaxations at neighbouring places, 14 NEBs and 17 saddles, some of which may be the same", "hops": [{"hop": "F moves to another place", "its_move_Å": 3.04, "its_metals": {"kept": "none", "lost": "In3", "gained": "In2Zn"}, "from_its_site_at_the_start_and_the_end_Å": [0.3, 3.3], "an_O_ends_within_1_Å_of_where_it_was": false, "saddles_on_the_way": 4, "film's_change": {"furthest_move": "F by 3.04 Å", "move_over_0.5_Å": "1 F, 8 O, 1 In and 1 Zn", "bonds_broken": "3 In–O and 4 Zn–O", "bonds_made": "6 In–O and 3 Zn–O"}, "saddle": {"its_unstable_mode_moves_most": "O", "its_anions": [{"atom": "F", "its_metals_(and_how_many_O_each_has)": "In at 2.11 Å (4 O), In at 2.24 Å (5 O), In at 2.35 Å (5 O)", "Bader_charge_e": -0.81}], "moving_O's_metals": "In at 2.01 Å (4 O), In at 2.13 Å (6 O), In at 2.23 Å (4 O)", "atoms_within_3.5_Å_of_the_moving_O_xyz": "O 0.00 0.00 0.00; In -1.55 1.00 0.80; In -0.14 -1.25 -1.73; In 2.03 -0.58 0.72; O 1.41 -2.12 -0.45; O -0.94 2.56 -0.54; In 1.15 1.95 -1.62; O 2.54 1.12 -0.31; F 1.19 0.07 2.53; O -2.18 -1.45 -1.15; O 0.79 0.29 -2.96; Zn -1.89 -2.81 0.06; O -1.18 1.81 2.69", "imaginary_wavenumber_cm⁻¹": 70}, "end": {"it_is": "a fluoride ion", "its_anions": [{"atom": "F", "its_metals_(and_how_many_O_each_has)": "Zn at 2.09 Å (3 O), In at 2.14 Å (5 O), In at 2.43 Å (5 O)", "Bader_charge_e": -0.8}]}, "end_over_the_start_eV": {"r²SCAN": 0.61, "HSE06": 0.8, "DD-PBE0": 0.79, "HISS": 1.03, "HSE06, relaxed": 0.77}, "barrier_eV": {"r²SCAN": 1.21, "HSE06": 1.3, "DD-PBE0": 1.29, "HSE06, relaxed": 1.3}, "barrier's_range_across_methods": {"eV": 0.17, "percent_of_their_mean": 13}, "zero-point_change_eV": -0.02, "other_saddles_that_slow_it": [{"over_r²SCAN's_highest_eV": {"r²SCAN": -0.04, "HSE06": -0.03, "DD-PBE0": -0.04, "HISS": -0.01}, "imaginary_wavenumber_cm⁻¹": 61, "zero-point_change_eV": -0.03, "prefactor_THz": {"100 °C": 16.0, "250 °C": 15.0, "400 °C": 15.0}}, {"over_r²SCAN's_highest_eV": {"r²SCAN": -0.1, "HSE06": 0.04, "DD-PBE0": 0.03, "HISS": 0.24}, "imaginary_wavenumber_cm⁻¹": 105, "zero-point_change_eV": -0.07, "prefactor_THz": {"100 °C": 86.0, "250 °C": 68.0, "400 °C": 61.0}}], "rates": {"100 °C": {"prefactor_THz": 13.0, "log10_of_the_rate_per_second": {"r²SCAN": -3.3, "HSE06": -4.6, "DD-PBE0": -4.6, "HISS": -8.0, "HSE06, relaxed": -4.6}, "range_in_decades": 4.7}, "250 °C": {"prefactor_THz": 13.0, "log10_of_the_rate_per_second": {"r²SCAN": 1.3, "HSE06": 0.4, "DD-PBE0": 0.4, "HISS": -1.8, "HSE06, relaxed": 0.4}, "range_in_decades": 3.1}, "400 °C": {"prefactor_THz": 13.0, "log10_of_the_rate_per_second": {"r²SCAN": 3.9, "HSE06": 3.1, "DD-PBE0": 3.2, "HISS": 1.6, "HSE06, relaxed": 3.1}, "range_in_decades": 2.3}}, "notes": ["Its rates count the other saddles given too, while the barrier and the prefactor beside them are those of r²SCAN's highest alone. A height over it is from single points at both saddles, as the search left them, with spin tested only at a narrow gap. Relaxed HSE06 takes HSE06's."]}], "barriers_of_the_other_hops_that_were_found,_in_r²SCAN_at_the_lower_cutoff_eV": [1.25, 1.47, 1.7, 2.03, 2.07, 2.21, 2.48]}], "note_on_the_runs": "A run of rough relaxations has up to four, with the time of all and the steps of the longest.", "run_times": ["rough r²SCAN relaxations of a search, in our DFT code, 5 runs (168 atoms): 320 to 821 s each on 4 vCPUs (AMD EPYC, AMD EPYC 9755).", "rough r²SCAN bands, with their saddles and descents, in our DFT code, 14 runs (168 atoms): 312 to 3,523 s each on 4 vCPUs (AMD EPYC, AMD EPYC 9755, Intel Xeon).", "r²SCAN saddle search and single point, in our DFT code (168 atoms): 355 s on 8 vCPUs (AMD EPYC 9755).", "single points in HSE06, DD-PBE0, HISS, with the search for lower states, in our DFT code, 2 runs (168 atoms): 43 to 52 s each on one H100.", "HSE06 saddle search and single point, in our DFT code (168 atoms): 35 s on one H100.", "r²SCAN relaxation and single point, in our DFT code (168 atoms): 277 s on 8 vCPUs (AMD EPYC 9755).", "HSE06 relaxation and single point, in our DFT code (168 atoms): 25 s on one H100.", "the whole cell's rough r²SCAN force constants, by finite differences, in our DFT code, 4 runs (168 atoms): 199 to 215 s each on one H100.", "single points in r²SCAN, HSE06, DD-PBE0, HISS, with the search for lower states, in our DFT code, 3 runs (168 atoms): 45 to 50 s each on one H100."]}